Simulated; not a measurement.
{"series": "Defects on a site of Y in bixbyite Y2O3, at the charge +1", "what_changes": "the guest", "about": "These values are gathered from the members' own records, and the series may have further members that aren't given here. A pair of members is compared in the methods that have both. The methods disagree on it if two put it in opposite orders, each by more than any stated margin, and it's otherwise too close to tell if one is within that margin. Signs are counted likewise. A percentage is null where the mean size is within the margin. Agreement between methods doesn't show that they're right.", "quantities": [{"quantity": "the relaxation volume with the Fermi level tied to the conduction band's edge, in Å³", "methods_and_checks": ["Plane-wave PAW DFT, from supercells' stresses, with each method on its own lattice. Against measurements, and as a share of their mean size, HSE06 missed the volumes of 12 dopants in Si, Ge, GaAs and diamond by 20% on average, the pressure shifts of 16 levels in Si, Ge, GaAs and InP by 19%, and the traceless dipoles of 6 defects in Si and diamond by 26%, with every clear sign right. Most of those levels' shifts are largely the band's own. No other host was checked, and so no oxide or nitride."], "members": [{"member": "Al on a site of Y", "HSE06": -6.7, "DD-r²SCAN": -7.0, "r²SCAN": -7.4}, {"member": "Fe on a site of Y", "HSE06": -9.7, "DD-r²SCAN": -10.2, "r²SCAN": -10.2}, {"member": "Ge on a site of Y", "HSE06": -5.2, "DD-r²SCAN": -5.9, "r²SCAN": -5.9}, {"member": "Hf on a site of Y", "HSE06": -3.2, "DD-r²SCAN": -3.4, "r²SCAN": -3.8}, {"member": "Mn on a site of Y", "HSE06": -13.3, "DD-r²SCAN": -13.7, "r²SCAN": -13.6}, {"member": "Ni on a site of Y", "HSE06": -14.5, "r²SCAN": -14.3, "HSEsol": -14.9}, {"member": "Sc on a site of Y", "HSE06": -1.3, "DD-r²SCAN": -1.1, "HSEsol": -2.0}, {"member": "Si on a site of Y", "HSE06": -7.3, "DD-r²SCAN": -7.9, "r²SCAN": -8.0}, {"member": "Sn on a site of Y", "HSE06": -3.4, "DD-r²SCAN": -4.1, "r²SCAN": -3.6}, {"member": "Ti on a site of Y", "HSE06": -10.6, "DD-r²SCAN": -10.8, "r²SCAN": -10.7}, {"member": "Zr on a site of Y", "HSE06": -2.7, "DD-r²SCAN": -2.7, "r²SCAN": -2.8}, {"member": "vanadium on a site of Y", "HSE06": -9.7, "DD-r²SCAN": -10.4, "r²SCAN": -10.1}], "agreement": {"margin": 0.7, "all methods": {"on_each_member's_sign": {"agree": 12, "disagree": 0}, "on_each_pair's_order": {"agree": 58, "disagree": 0, "too_close_to_tell": 8}}, "DD-r²SCAN against HSE06": {"on_each_member's_sign": {"agree": 11, "disagree": 0}, "on_each_pair's_order": {"agree": 48, "disagree": 0, "too_close_to_tell": 7}, "mean_difference": -0.373, "mean_absolute_difference_as_percent_of_the_mean_size": 6.2, "mean_absolute_difference_in_changes_between_members_as_percent_of_their_mean_size": 7.8}, "r²SCAN against HSE06": {"on_each_member's_sign": {"agree": 11, "disagree": 0}, "on_each_pair's_order": {"agree": 47, "disagree": 0, "too_close_to_tell": 8}, "mean_difference": -0.373, "mean_absolute_difference_as_percent_of_the_mean_size": 5.2, "mean_absolute_difference_in_changes_between_members_as_percent_of_their_mean_size": 7.3}, "HSEsol against HSE06": {"on_each_member's_sign": {"agree": 2, "disagree": 0}, "on_each_pair's_order": {"agree": 1, "disagree": 0}, "mean_difference": -0.55, "mean_absolute_difference_as_percent_of_the_mean_size": 7.0, "mean_absolute_difference_in_changes_between_members_as_percent_of_their_mean_size": 2.3}}}]}